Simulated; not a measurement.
{"formula": "Ca4Rh9Ga5", "space_group": "R-3m", "property": "plasma frequency and Fermi velocity", "method": {"name": "r²SCAN", "program": "The DFT code and BoltzTraP2 26.3.1", "known_error": "In our tests on 28 metals, its plasma frequencies missed the measured ones by 13% in the median and were mostly too high, most of all in the magnets Fe and FeSn, at 1.7 and 2.6 times the measured."}, "notes": ["BoltzTraP2 interpolated the bands from 1572 irreducible k-points. The sums over the Fermi surface are at 300 K, without spin–orbit coupling. The plasma frequency is Drude's, unscreened. All electrons are taken to have one mean free path λ, which isn't calculated. Correlations that make electrons heavier are left out."], "structure": {"cell": {"a": 5.555, "c": 34.845}, "sites": [["Ca", "6c", 0, 0, 0.3535], ["Ca", "6c", 0, 0, 0.4502], ["Rh", "9d", 0.5, 0, 0.5], ["Rh", "18h", 0.165, 0.835, 0.7234], ["Ga", "3a", 0, 0, 0], ["Ga", "6c", 0, 0, 0.1108], ["Ga", "6c", 0, 0, 0.2219]], "relaxed_in": "r²SCAN", "starting_structure": "a guess, made by putting other elements into another crystal's structure, and relaxing or resizing it with learned potentials"}, "values": {"plasma_frequency_eV": 3.35, "rms_fermi_velocity_1e5_m_per_s": 3.59, "resistivity_times_mean_free_path_1e-16_ohm_m2": 17.9, "lowest_plasma_frequency_eV": 2.89, "highest_plasma_frequency_eV": 4.13, "resistivity_times_mean_free_path_along_best_axis_1e-16_ohm_m2": 12.9, "resistivity_times_mean_free_path_along_worst_axis_1e-16_ohm_m2": 22.1}, "ground_state": {"method": "r²SCAN", "program": "dft", "energy_above_hull_meV_per_atom": 0, "magnetic_order": "none"}, "notes_on_the_results": {"notes": ["The plasma frequency is 2.89 eV in the ab plane and 4.13 along c, with a root mean square of 3.35. On their own k-mesh, these sums have 0.58 states per eV and atom at the Fermi level.", "The resistivity times λ is 22.1 × 10⁻¹⁶ Ω m² in the ab plane and 12.9 along c, with a harmonic mean of 17.9."]}, "run_times": {"this_property": ["r²SCAN single point with band energies, 10 runs (18 atoms, 196 k-points): from 15 s (bands at 80 k-points) to 84 s (bands at 786 k-points) on 16 vCPUs, summing to 8.3 min.", "BoltzTraP2, band interpolation and Boltzmann transport, 5 runs (18 atoms, 9 bands): from 3 s (42 irreducible k-points) to 15 s (1,572 irreducible k-points) on 4 vCPUs (Intel Xeon), summing to 30 s.", "Together these used 2.3 vCPU-hours."]}}